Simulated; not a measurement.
{"title": "Diffusion of Br through C49 TiSi₂, as an interstitial", "series": ["Br in silicides, between the sites", "Light impurities in C49 TiSi₂, between the sites"], "method": "Plane-wave PAW DFT in VASP 6.6.1, in a neutral periodic cell of the ideal crystal, of fixed size, with no spin–orbit coupling. The supercells have no spin, though PBEsol tested the guest's main structures for a moment. The learned potentials PET-OMat-S 1.0 and PET-MAD-S 1.6 proposed structures and shaped the optimiser's steps, and give none of the values. r²SCAN relaxed them with quicker settings: a coarse 2×2×2 k-mesh, a smearing of 0.2 eV, a cutoff of 400 eV, and softer PAW datasets, some with fewer semicore shells. Those also gave the guest's force constants, by central differences with the host held still. Its final energies are single points at 500 eV, with the recommended or harder datasets, on a 5×5×5 mesh in the coarse mesh's density (Harris's energy), extrapolated from a smearing of 0.1 eV to none. For those each structure was given any symmetry that it had within 0.1 Å, and stretched to those datasets' lattice, which was relaxed at 800 eV. r²SCAN+rVV10, PBEsol and RPBE gave single points at those structures on the coarse mesh, stretched to each one's own lattice (for r²SCAN+rVV10 only to first order, by the pressure), and take r²SCAN's correction for the mesh and its force constants. Each relaxed its own gases and elements.", "search": "Between them the potentials found 35 forms and tried 219 paths. r²SCAN's runs on those that could matter numbered 101 for single points, 11 for relaxations and 12 for searches for saddles. Each new saddle that converged was followed down to its ends. Twenty random cases were searched again, harder and from another seed but with the same potentials. They gave no path that was over 0.02 eV (1%) lower. The guest may push out a host atom that stays near, but the crystal has no other defect. In a real film, grain boundaries are often much faster than the lattice.", "definitions": "A migration barrier is the highest saddle of the lowest path found on which the guest can travel without end in those directions, over its lowest form. Directions are on the conventional cell's three axes. The diffusivity is a lone interstitial's, from harmonic transition-state theory for each hop found, summed over the crystal's network of them. It counts only the guest's own vibrations, and leaves out the host's, tunnelling, recrossing, expansion, melting and changes of phase. The theory fails where a barrier is under a few kT, and an error of 0.1 eV is 0.75 decades at 400 °C. The activation energy and D₀ are those of the tangent to ln D against 1/kT. The permeability is the interstitials' steady flux times a film's thickness, with 1 bar of each named gas on one side and no guest on the other. It assumes a dilute solution, surfaces in equilibrium with the gases, and that no compound of the guest forms, so under a reactive gas it's only a coefficient, to be scaled down to the guest's real activity. A relaxation volume is the defect's swelling of the crystal at a fixed shape: the rise in the cell's pressure times its volume, over the bulk modulus for an even scaling of the perfect crystal. A free crystal's can differ much where the crystal is anisotropic or its atoms shift under pressure, and a small one even in sign. The strain energy is roughly what the even swelling would release, and hasn't been taken off.", "known_errors": "We found no sound measurement for this sort of guest and host, so these values are unchecked. In tests, a still finer mesh moved barriers by up to 0.04 eV (3%) in eight cases, harder datasets at 600 eV by up to 0.01 eV (1%) in six, and a self-consistent density by as much in five. The fine mesh's own correction can be 0.2 eV (about 10%), so the path that the coarse one chose may not be quite the lowest. The cell's size wasn't tested. Relaxation volumes come from the coarse mesh, and were up to 12% off for five interstitials, and probably about 20% for copper's vacancy, though one doubtful test gave 50%. A hop that seemed to lie well under the highest had only one single point, which can miss its top.", "doubts": ["Some of these results are doubtful; see the notes after them."], "host": {"name": "C49 TiSi₂", "structure": "ZrSi₂ type (C49)", "space_group": "Cmcm (63)", "r²SCAN lattice constants, Å": [3.53, 13.537, 3.567], "r²SCAN bulk modulus, under a uniform stretch with no relaxation, GPa": 145, "supercell": "120 sites, about 13 Å or more from their images", "formation energy, eV per atom": {"r²SCAN": -0.54, "r²SCAN+rVV10": -0.57, "PBEsol": -0.67, "RPBE": -0.52}, "r²SCAN mean Bader charges, e": {"Ti": 1.23, "Si": -0.61}}, "traps": "In r²SCAN, the Si vacancy binds this guest by 4.96 eV. In r²SCAN, the Ti vacancy binds this guest by 3.08 eV. With vacancies in equilibrium, r²SCAN has at most about 10^-32 of the guests as interstitials at 400 °C. So a measured diffusivity would be that much lower, unless the guest moves faster with vacancies, which wasn't calculated. Such traps lower the effective diffusivity, but not the steady permeation by interstitials.", "values": {"migration barrier within the (0 1 0) plane, eV": {"static": {"r²SCAN": 1.56, "r²SCAN+rVV10": 1.59, "PBEsol": 1.41, "RPBE": 1.43}, "with zero-point energies": {"r²SCAN": 1.55, "r²SCAN+rVV10": 1.58, "PBEsol": 1.41, "RPBE": 1.43}}, "migration barrier in all three dimensions, eV": {"static": {"r²SCAN": 2.13, "r²SCAN+rVV10": 2.12, "PBEsol": 1.74, "RPBE": 1.86}, "with zero-point energies": {"r²SCAN": 2.13, "r²SCAN+rVV10": 2.12, "PBEsol": 1.75, "RPBE": 1.87}}, "agreement": "r²SCAN, r²SCAN+rVV10, PBEsol and RPBE put the lowest static barrier from 1.41 to 1.59 eV, a spread of 12% of r²SCAN's value.", "diffusivity in the fastest direction": {"direction, in r²SCAN at 400 °C": "along [0 0 1]", "log₁₀ D, with D in m²/s": {"100 °C": {"r²SCAN": -28.0, "r²SCAN+rVV10": -28.4, "PBEsol": -25.8, "RPBE": -25.9}, "400 °C": {"r²SCAN": -18.6, "r²SCAN+rVV10": -18.8, "PBEsol": -17.2, "RPBE": -17.2}, "800 °C": {"r²SCAN": -14.1, "r²SCAN+rVV10": -14.2, "PBEsol": -13.2, "RPBE": -13.2}}, "activation energy at 400 °C, eV": {"r²SCAN": 1.59, "r²SCAN+rVV10": 1.62, "PBEsol": 1.43, "RPBE": 1.44}, "log₁₀ D₀ at 400 °C, with D₀ in m²/s": {"r²SCAN": -6.7, "r²SCAN+rVV10": -6.7, "PBEsol": -6.5, "RPBE": -6.5}}, "diffusivity in the slowest direction": {"direction, in r²SCAN at 400 °C": "along [0 1 0]", "log₁₀ D, with D in m²/s": {"100 °C": {"r²SCAN": -35.6, "r²SCAN+rVV10": -35.4, "PBEsol": -30.4, "RPBE": -32.0}, "400 °C": {"r²SCAN": -22.8, "r²SCAN+rVV10": -22.7, "PBEsol": -19.9, "RPBE": -20.8}, "800 °C": {"r²SCAN": -16.9, "r²SCAN+rVV10": -16.8, "PBEsol": -15.1, "RPBE": -15.7}}, "activation energy at 400 °C, eV": {"r²SCAN": 2.12, "r²SCAN+rVV10": 2.11, "PBEsol": 1.73, "RPBE": 1.86}, "log₁₀ D₀ at 400 °C, with D₀ in m²/s": {"r²SCAN": -6.9, "r²SCAN+rVV10": -6.9, "PBEsol": -6.9, "RPBE": -6.9}}, "log₁₀ of the permeability in the fastest direction, in atoms m⁻¹ s⁻¹": {"under Br₂": {"100 °C": {"r²SCAN": -103.4, "r²SCAN+rVV10": -102.4, "PBEsol": -99.2, "RPBE": -99.9}, "400 °C": {"r²SCAN": -49.6, "r²SCAN+rVV10": -49.0, "PBEsol": -47.1, "RPBE": -47.5}, "800 °C": {"r²SCAN": -24.5, "r²SCAN+rVV10": -24.1, "PBEsol": -22.9, "RPBE": -23.2}}, "under HBr and H₂": {"100 °C": {"r²SCAN": -111.1, "r²SCAN+rVV10": -110.0, "PBEsol": -106.7, "RPBE": -106.8}, "400 °C": {"r²SCAN": -54.0, "r²SCAN+rVV10": -53.4, "PBEsol": -51.5, "RPBE": -51.5}, "800 °C": {"r²SCAN": -27.4, "r²SCAN+rVV10": -27.0, "PBEsol": -25.8, "RPBE": -25.8}}}}, "the lowest form, in r²SCAN": {"form": "The guest is on a site of Si, 0.09 Å from its centre. Site with no atom of its own within 0.7 Å: Si (2.3 Å from the guest). An atom of Si (2.9 Å from the guest) lies off the sites, or shares one. An atom of Si (3.9 Å from the guest) lies off the sites, or shares one.", "guest's nearest atoms' distances, Å": {"Ti": [2.63, 2.63, 2.67, 2.67, 2.89, 2.89], "Si": [2.78, 2.92, 3.16, 3.23, 3.23, 3.27, 3.34]}, "guest's Bader charge, e": -0.78, "guest's Bader volume, Å³": 20.0, "quanta of the guest's vibrations, meV": [16, 20, 21], "relaxation volume, Å³": 29.7, "strain energy of the fixed cell, eV": 0.23, "atoms around the guest (x y z from it, Å)": "Ti 1.78 -0.76 1.78; Ti -1.78 -0.76 1.78; Ti 1.77 -0.68 -1.88; Ti -1.77 -0.68 -1.88; Si 0.00 1.97 -1.97; Ti -1.73 2.31 -0.09; Ti 1.73 2.31 -0.09; Si 0.00 2.35 1.74; Si 0.00 -2.80 1.46; Si -1.81 -2.67 -0.12; Si 1.81 -2.67 -0.12; Si 0.00 -2.66 -1.89; Si 0.00 0.51 3.30; Si 3.48 -0.02 -0.07; Si -3.48 -0.02 -0.07"}, "the highest saddle for travel within the (0 1 0) plane, in r²SCAN": {"on a hop in which": "the guest moves 2.03 Å, an atom of Si moves 1.89 Å and an atom of Si moves 1.89 Å", "form": "The guest lies 1.25 Å from the nearest site, which is one of Si. Sites with no atom of their own within 0.7 Å: Si (1.3 Å from the guest), Si (1.3 Å from the guest). An atom of Si (2.5 Å from the guest) lies off the sites, or shares one. An atom of Si (2.5 Å from the guest) lies off the sites, or shares one.", "guest's nearest atoms' distances, Å": {"Si": [2.47, 2.47, 2.9, 2.9, 2.96, 2.96, 3.0, 3.0], "Ti": [2.5, 2.5]}, "guest's Bader charge, e": -0.8, "guest's Bader volume, Å³": 19.0, "quanta of the guest's vibrations across the path, meV": [16, 31], "relaxation volume, Å³": 34.9, "strain energy of the fixed cell, eV": 0.32, "atoms around the guest (x y z from it, Å)": "Si -2.20 0.66 -0.91; Si 2.20 -0.66 0.91; Ti 1.00 -2.10 -0.91; Ti -1.00 2.10 0.91; Si -0.89 -0.01 2.76; Si 0.89 0.01 -2.76; Si 0.87 2.67 -0.92; Si -0.87 -2.67 0.92; Si -2.77 -0.07 1.14; Si 2.77 0.07 -1.14; Ti 2.71 1.96 0.88; Ti -2.71 -1.96 -0.88"}, "path": {"about": "These hops can be repeated without end, with any steps between forms that differ by under 0.35 Å, which are taken to have no barrier and aren't listed. Energies here are r²SCAN's with the quicker settings, which can be 0.1 eV or more off, over form A, which is the lowest. A form with no energy wasn't fully relaxed in DFT, and its shape may be a learned potential's. A is in none of these hops, so the barrier includes their forms' height over it, and reaching them from A may cost more.", "forms": {"A": {"energy, eV": 0.0, "form": "The guest is on a site of Si, 0.09 Å from its centre. Site with no atom of its own within 0.7 Å: Si (2.3 Å from the guest). An atom of Si (2.9 Å from the guest) lies off the sites, or shares one. An atom of Si (3.9 Å from the guest) lies off the sites, or shares one.", "guest's nearest atoms' distances, Å": {"Ti": [2.63, 2.63, 2.67, 2.67, 2.89, 2.89], "Si": [2.78, 2.92, 3.16, 3.23, 3.23, 3.27, 3.34]}}, "B": {"energy, eV": 0.32, "form": "The guest is on a site of Si, 0.4 Å from its centre. An atom of Si (2.5 Å from the guest) lies off the sites, or shares one.", "guest's nearest atoms' distances, Å": {"Si": [2.47, 2.52, 2.52, 3.04, 3.04, 3.05, 3.17, 3.17, 3.18], "Ti": [2.5, 2.74, 2.74, 2.93]}}}, "hops": [{"from": "B", "to": "B", "in which": "the guest moves 2.03 Å, an atom of Si moves 1.89 Å and an atom of Si moves 1.89 Å", "top, eV": 1.57}]}, "notes_on_the_results": {"doubts": ["In the lowest interstitial at least one of the host's atoms has left its own site, which may take a high barrier. The values assume that such an atom stays near, though it may go off altogether and leave the guest with a vacancy.", "The fixed cell holds 0.32 eV of strain with the highest saddle, and in a larger one its energy would probably be lower by half of that or more.", "The hop that limits travel in all three dimensions has no final energy, so that barrier is rougher.", "The barrier of a further direction rests on a hop that DFT checked only by single points, as no descent from a saddle confirmed it. No path was found without that hop."]}, "run_times": ["a perfect crystal, relaxed in r²SCAN in VASP, 4 runs (2 to 6 atoms): 74 to 1,802 s each on 32 vCPUs (AMD EPYC, Intel Xeon).", "a perfect crystal, relaxed in PBEsol in VASP, 3 runs (2 to 6 atoms): 35 to 1,110 s each on 32 vCPUs (AMD EPYC).", "a perfect crystal, relaxed in RPBE in VASP, 3 runs (2 to 6 atoms): 33 to 1,062 s each on 32 vCPUs (AMD EPYC, Intel Xeon).", "a perfect crystal, relaxed in r²SCAN+rVV10 in VASP, 3 runs (2 to 6 atoms): 77 to 1,292 s each on 32 vCPUs (AMD EPYC, Intel Xeon).", "a reference gas, relaxed in r²SCAN in VASP, with its vibrations, 3 runs (2 atoms): 171 to 225 s each on 16 vCPUs (AMD EPYC).", "a reference gas, relaxed in PBEsol in VASP, with its vibrations, 3 runs (2 atoms): 78 to 195 s each on 16 vCPUs (AMD EPYC).", "a reference gas, relaxed in RPBE in VASP, with its vibrations, 3 runs (2 atoms): 80 to 177 s each on 16 vCPUs (AMD EPYC).", "a reference gas, relaxed in r²SCAN+rVV10 in VASP, with its vibrations, 3 runs (2 atoms): 389 to 766 s each on 16 vCPUs (AMD EPYC).", "single points in r²SCAN and r²SCAN+rVV10 in VASP, with Bader charges by critic2, and r²SCAN's levels on the fine mesh, 8 runs (120 to 121 atoms): 3,893 to 9,478 s each on 32 vCPUs (AMD EPYC, Intel Xeon).", "a PBEsol single point in VASP, on the coarse mesh, 8 runs (120 to 121 atoms): 617 to 966 s each on 16 vCPUs (AMD EPYC, Intel Xeon).", "a RPBE single point in VASP, on the coarse mesh, 8 runs (120 to 121 atoms): 648 to 1,036 s each on 16 vCPUs (AMD EPYC, Intel Xeon).", "a search for forms and paths with the learned potential PET-OMat-S 1.0, which only proposes structures (121 atoms): 2,663 s on 8 vCPUs (AMD EPYC).", "a search for forms and paths with the learned potential PET-MAD-S 1.6, which only proposes structures (121 atoms): 2,261 s on 8 vCPUs (AMD EPYC).", "the choice of the next runs, with any further paths from the learned potential PET-OMat-S 1.0, 20 runs: 2 to 738 s each on 4 vCPUs (AMD EPYC, Intel Xeon).", "a r²SCAN single point in VASP, to screen a proposed structure, 101 runs (121 atoms): 514 to 1,580 s each on 16 vCPUs (AMD EPYC, Intel Xeon).", "a r²SCAN relaxation in VASP, with the guest's force constants, 11 runs (121 atoms): 1,649 to 4,144 s each on 32 vCPUs (AMD EPYC, Intel Xeon).", "a r²SCAN search for a saddle in VASP, with the guest's force constants and a descent to its ends, 12 runs (121 atoms): 2,675 to 10,089 s each on 32 vCPUs (AMD EPYC, Intel Xeon).", "PBEsol single points in VASP, with and without spin, 2 runs (121 atoms): 1,769 to 1,897 s each on 16 vCPUs (AMD EPYC, Intel Xeon)."]}